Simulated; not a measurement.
{"property": "how strain changes a point defect's energies", "host": "β-Ga2O3", "formula": "Ga2O3", "defect": "C on a site of O paired with Mg on a site of Ga", "symbol": "C_O–Mg_Ga", "method": "Plane-wave PAW DFT, in a supercell of 170 sites with one k-point away from Γ, Gaussian smearing of 0.01 eV and no symmetry, at 0 K and without vibrations, dispersion or spin–orbit coupling. Each charge starts from its own lowest site, structure and spin, which a search of many sites, rebonded shapes and random moves had found in r²SCAN and HSE06, without strain and with an older build. HSE06 relaxed the atoms to 0.005 eV/Å without strain, and to 0.01 at each strain of the series. DD-r²SCAN and r²SCAN each moved the atoms again, without strain. Each method has its own lattice and elastic constants, and its cutoff's middle is 510 eV in HSE06, 570 eV in DD-r²SCAN and 570 eV in r²SCAN. DD-r²SCAN is a dielectric-dependent global hybrid on r²SCAN, whose 26.5% of exact exchange is the inverse of r²SCAN's optical permittivity. G₀W₀ gives only the slope of the host's gap, on r²SCAN's orbitals and lattice and among 4×2×2 k-points, and warned that its gap or screening isn't converged. Each relaxed cell was searched for lower electronic states, with an open shell's net spin held. A strained one starts from the unstrained structure and magnetic order, so another form may come lower under strain. Dipoles come from the stress less the perfect supercell's, averaged over the defect's own symmetry. Charged formation energies have Kumagai and Oba's correction, with r²SCAN's static permittivity and its slope in the strain. Their dipoles take the band edge's own slope, in place of the program's estimated offset.", "known_error": "Against measurements, and as a share of their mean size, HSE06 missed the volumes of 12 dopants in Si, Ge, GaAs and diamond by 20% on average, the pressure shifts of 16 levels in Si, Ge, GaAs and InP by 19%, and the traceless dipoles of 6 defects in Si and diamond by 26%, with every clear sign right. Most of those levels' shifts are largely the band's own. No other host was checked, and so no oxide or nitride.", "definitions": "Strain and stress are positive in tension. The conventional cell's a lies along x and its b in the plane of x and y, and tensors are listed as xx, yy, zz, yz, xz and xy. The elastic dipole is minus the formation energy's slope in the strain, with the atoms' chemical potentials fixed. The relaxation volume is that energy's slope in the pressure, where 1 Å³ is 6.24 meV/GPa. It's the crystal's change of volume at a fixed number of sites. An atom's listed neighbours are only its nearest, and may leave out bonds that are over about a tenth longer. A charged defect's values depend on where its electrons go, and have the Fermi level tied to the valence band's top unless they name the conduction band. Where a strain splits either edge, dipoles and slopes take its mean, while the series takes the highest valence state and the lowest conduction one. Under biaxial strain the crystal is a film on the named plane with a free face, and under uniaxial stress a bar along the named direction with free sides, both by linear elasticity. The values hold only for the printed form and its copies under the host's symmetry. Any form on an unlike site or along an unlike bond wasn't strained, though it can lie close in energy and have slopes of the other sign.", "notes": ["At the charge -1: In the search this pair lay above its separated parts at every Fermi level, so it isn't bound, and would last only while they can't move.", "At the charge -2: In the search this pair lay above its separated parts at every Fermi level, so it isn't bound, and would last only while they can't move.", "By the search it can also take the charge +1, +2, +3 and +5, at which it wasn't strained.", "All the methods share a supercell and k-point that needn't have the host's symmetry. Where an unpaired electron has nearly equal orbitals to choose from, that can pick one or turn the dipole."], "host_crystal": {"space_group": "C2/m", "a_b_c_Å": {"HSE06": [12.279, 3.042, 5.808], "DD-r²SCAN": [12.163, 3.017, 5.77], "r²SCAN": [12.256, 3.04, 5.809]}, "β_in_HSE06_degrees": 103.8, "volume_per_atom_Å3": {"HSE06": 10.53, "DD-r²SCAN": 10.28, "r²SCAN": 10.51}, "bulk_modulus_GPa": {"HSE06": 181, "DD-r²SCAN": 197, "r²SCAN": 181}, "elastic_constants_in_HSE06_GPa": {"C11": 246, "C12": 127, "C13": 135, "C15": -19, "C22": 357, "C23": 81, "C25": 14, "C33": 358, "C35": 8, "C44": 52, "C46": 18, "C55": 76, "C66": 99}, "band_gap_eV": {"HSE06": 4.19, "DD-r²SCAN": 5.74, "r²SCAN": 3.02}, "gap_under_pressure_meV_per_GPa": {"HSE06": 46.3, "DD-r²SCAN": 44.7, "r²SCAN": 45.0, "G₀W₀": 53.8}, "dipole_to_add_per_unit_charge_for_the_conduction_band_in_HSE06_eV": [8.4, 7.8, 9.0, 0.0, -0.6, 0.0]}, "states": [{"charge": 0, "net_spin_μB": 1, "structure_in_HSE06": {"point_group_within_0.04_Å": "1", "in_words": "One C has 1 O at 1.42 Å and 2 Ga at 1.93 to 2.03 Å, and lies 0.84 Å from a site of O, which in the perfect crystal has 3 neighbours at a mean 1.91 Å. One Mg has 5 O at 1.99 to 2.10 Å, and lies on a site of Ga, which in the perfect crystal has 6 neighbours at a mean 2.00 Å. One O lies between the sites, with 1 C at 1.42 Å and 1 Ga at 1.91 Å. A site of O, which in the perfect crystal has 3 neighbours at a mean 1.91 Å, is empty, with 3 Ga at 2.05 to 2.20 Å from its middle. The largest moments, in μB, are 0.58 on C and 0.14 on O.", "nearest_atoms_Å": ["C -0.54 0.14 -0.07", "O 0.74 0.60 -0.48", "Mg -1.44 -1.91 1.51", "Ga 1.80 1.11 1.03", "Ga -1.59 -0.35 -1.61", "O -3.37 -1.83 1.03", "O -1.07 -3.43 0.24", "Ga -1.39 1.21 1.43", "O 0.50 -1.85 2.16", "Ga 1.60 -0.48 -2.15", "O -1.60 -3.47 2.88", "O -1.60 -0.29 2.84", "Ga 1.69 2.85 -2.33"]}, "Bader_charges_and_volumes_in_HSE06": "C -0.42 e and 12.5 Å³; Mg +1.75 e and 4.8 Å³; O -1.25 e and 12.2 Å³; the perfect host's Ga +2.01 e and 7.7 Å³; the perfect host's O -1.34 e and 12.4 Å³", "elastic_dipole_eV": {"HSE06": [2.1, 10.0, 11.2, 0.0, 4.2, -3.2], "DD-r²SCAN": [2.1, 10.4, 11.3, 0.3, 4.7, -3.2], "r²SCAN": [2.2, 9.7, 10.4, 0.3, 4.4, -3.0]}, "relaxation_volume_Å3": {"HSE06": 6.2, "DD-r²SCAN": 5.8, "r²SCAN": 5.9}, "slopes_of_the_formation_energy": {"meV_per_%_of_biaxial_strain": {"(0 0 1)": {"HSE06": -58, "DD-r²SCAN": -62, "r²SCAN": -60}}, "meV_per_%_of_strain_under_uniaxial_stress": {"[1 0 0]": {"HSE06": 30, "DD-r²SCAN": 29, "r²SCAN": 25}}}}, {"charge": -1, "net_spin_μB": 0, "structure_in_HSE06": {"point_group_within_0.1_Å": "m", "in_words": "One Mg has 3 O at 2.03 Å, 1 C at 2.12 Å and 2 O at 2.22 Å, and lies on a site of Ga, which in the perfect crystal has 6 neighbours at a mean 2.00 Å. One C has 1 O at 1.64 Å, 2 Ga at 1.91 Å and 1 Mg at 2.12 Å, and lies 0.61 Å from a site of O, which in the perfect crystal has 3 neighbours at a mean 1.87 Å. The host's other largest moves are O by 0.56 Å.", "nearest_atoms_Å": ["C 1.05 0.00 -0.13", "Mg -1.05 0.00 0.13", "O 1.42 0.00 -1.72", "Ga 1.92 1.49 0.68", "Ga 1.92 -1.50 0.67", "O -1.37 -1.61 1.33", "O -1.37 1.61 1.33", "O -2.94 0.01 -0.61", "O -0.89 1.67 -1.32", "O -0.89 -1.66 -1.32"]}, "Bader_charges_and_volumes_in_HSE06": "Mg +1.73 e and 4.6 Å³; C -1.00 e and 12.8 Å³", "elastic_dipole_eV": {"HSE06": [16.6, 12.5, -2.9, 0.0, -0.5, 0.0], "DD-r²SCAN": [17.5, 13.2, -2.7, 0.0, -0.3, 0.0], "r²SCAN": [16.6, 12.5, -2.6, 0.0, -0.1, 0.0]}, "relaxation_volume_Å3": {"HSE06": 8.9, "DD-r²SCAN": 8.8, "r²SCAN": 9.1}, "relaxation_volume_with_the_Fermi_level_at_the_conduction_band_Å3": {"HSE06": 1.5, "DD-r²SCAN": 1.6, "r²SCAN": 1.9}, "slopes_of_the_formation_energy": {"meV_per_%_of_biaxial_strain": {"(0 0 1)": {"HSE06": -308, "DD-r²SCAN": -324, "r²SCAN": -308}}, "meV_per_%_of_strain_under_uniaxial_stress": {"[1 0 0]": {"HSE06": -136, "DD-r²SCAN": -145, "r²SCAN": -138}}}}, {"charge": -2, "net_spin_μB": 1, "structure_in_HSE06": {"point_group_within_0.04_Å": "1", "in_words": "One C has 3 Ga at 1.88 to 1.96 Å and 1 Mg at 2.34 Å, and lies 0.21 Å from a site of O, which in the perfect crystal has 4 neighbours at a mean 2.01 Å. One Mg has 5 O at 2.00 to 2.19 Å and 1 C at 2.34 Å, and lies on a site of Ga, which in the perfect crystal has 6 neighbours at a mean 2.00 Å. The largest moments, in μB, are 0.63 on C.", "nearest_atoms_Å": ["C 0.09 0.87 -0.77", "Mg -0.09 -0.87 0.78", "Ga 1.51 0.69 -1.99", "Ga -1.71 0.62 -1.44", "Ga -0.04 2.11 0.74", "O -0.41 -2.48 1.93", "O 1.92 -0.85 1.06", "O -0.48 0.71 1.99", "O -2.01 -0.95 0.00", "O 0.12 -2.45 -0.72"]}, "Bader_charges_and_volumes_in_HSE06": "C -1.39 e and 14.5 Å³; Mg +1.74 e and 4.6 Å³", "elastic_dipole_eV": {"HSE06": [15.9, 15.0, 14.5, -0.3, -0.9, 0.4], "DD-r²SCAN": [16.8, 15.8, 15.3, -0.1, -1.1, 0.6], "r²SCAN": [16.1, 14.7, 13.8, -0.2, -0.7, 0.5]}, "relaxation_volume_Å3": {"HSE06": 13.5, "DD-r²SCAN": 13.0, "r²SCAN": 13.4}, "relaxation_volume_with_the_Fermi_level_at_the_conduction_band_Å3": {"HSE06": -1.3, "DD-r²SCAN": -1.3, "r²SCAN": -1.1}, "slopes_of_the_formation_energy": {"meV_per_%_of_biaxial_strain": {"(0 0 1)": {"HSE06": -220, "DD-r²SCAN": -228, "r²SCAN": -221}}, "meV_per_%_of_strain_under_uniaxial_stress": {"[1 0 0]": {"HSE06": -66, "DD-r²SCAN": -69, "r²SCAN": -70}}}}], "levels": [{"transition": "(0/-1)", "notes": ["These charges' lowest forms are different centres, on unlike sites, along unlike axes or with their parts exchanged. So this level and its shifts hold only if the defect can move from one to the other."], "above_the_valence_band_eV": {"HSE06": 3.33, "DD-r²SCAN": 4.18, "r²SCAN": 2.49}, "growth_of_its_distance_from_the_valence_band_meV_per_GPa": {"HSE06": 17, "DD-r²SCAN": 19, "r²SCAN": 20}, "growth_of_its_distance_from_the_conduction_band_meV_per_GPa": {"HSE06": 29, "DD-r²SCAN": 26, "r²SCAN": 25}}, {"transition": "(-1/-2)", "notes": ["These charges' lowest forms are different centres, on unlike sites, along unlike axes or with their parts exchanged. So this level and its shifts hold only if the defect can move from one to the other."], "above_the_valence_band_eV": {"HSE06": 3.81, "DD-r²SCAN": 4.41, "r²SCAN": 2.79}, "growth_of_its_distance_from_the_valence_band_meV_per_GPa": {"HSE06": 29, "DD-r²SCAN": 26, "r²SCAN": 27}, "growth_of_its_distance_from_the_conduction_band_meV_per_GPa": {"HSE06": 18, "DD-r²SCAN": 18, "r²SCAN": 18}}], "agreement_of_the_methods": "Each of the defect's volumes and slopes has 3 methods. Of the 15 that aren't close to zero, they agree on every sign, and their range is a median 6% of the largest size. They agree on the order of the charges' volumes.", "series_in_HSE06": {"hydrostatic_pressure": {"volume_change_%": [-1.5, 0.0, 1.5], "pressure_GPa": [2.8, 0.0, -2.63], "band_gap_eV": [4.316, 4.19, 4.065], "charge_0": {"change_in_formation_energy_meV": [102, 0, -108], "mean_distance_from_C_to_its_1_nearest_O_Å": [1.421, 1.419, 1.417], "mean_distance_from_Mg_to_its_5_nearest_O_Å": [2.034, 2.045, 2.056]}, "charge_-1": {"change_in_formation_energy_meV": [152, 0, -152], "mean_distance_from_Mg_to_its_5_nearest_O_Å": [2.093, 2.106, 2.118], "mean_distance_from_C_to_its_1_nearest_O_Å": [1.634, 1.636, 1.637]}, "charge_-2": {"change_in_formation_energy_meV": [232, 0, -234], "mean_distance_from_C_to_its_3_nearest_Ga_Å": [1.917, 1.925, 1.934], "mean_distance_from_Mg_to_its_5_nearest_O_Å": [2.053, 2.065, 2.076]}, "(0/-1)_between_different_centres_above_the_valence_band_eV": [3.383, 3.333, 3.29], "(-1/-2)_between_different_centres_above_the_valence_band_eV": [3.893, 3.813, 3.731]}, "biaxial_strain_on_(0 0 1)": {"strain_%": [-2.0, -1.0, 0.0, 1.0, 2.0], "stress_GPa": [-7.17, -3.62, 0.0, 3.62, 7.17], "volume_change_per_unit_strain": 1.39, "band_gap_eV": [4.386, 4.293, 4.19, 4.038, 3.861], "rise_of_the_valence_top_beyond_its_mean_slope_meV": [-2, -1, 0, 41, 98], "charge_0": {"change_in_formation_energy_meV": [113, 57, 0, -62, -132], "mean_distance_from_C_to_its_1_nearest_O_Å": [1.423, 1.421, 1.419, 1.418, 1.416], "mean_distance_from_Mg_to_its_5_nearest_O_Å": [2.023, 2.034, 2.045, 2.056, 2.068]}, "charge_-1": {"change_in_formation_energy_meV": [626, 310, 0, -349, -716], "mean_distance_from_Mg_to_its_5_nearest_O_Å": [2.078, 2.092, 2.106, 2.121, 2.135], "mean_distance_from_C_to_its_1_nearest_O_Å": [1.648, 1.641, 1.636, 1.631, 1.627]}, "charge_-2": {"change_in_formation_energy_meV": [428, 220, 0, -312, -669], "mean_distance_from_C_to_its_3_nearest_Ga_Å": [1.914, 1.919, 1.925, 1.932, 1.939], "mean_distance_from_Mg_to_its_5_nearest_O_Å": [2.043, 2.054, 2.065, 2.076, 2.088]}, "(0/-1)_between_different_centres_above_the_valence_band_eV": [3.847, 3.586, 3.333, 3.046, 2.749], "(-1/-2)_between_different_centres_above_the_valence_band_eV": [3.615, 3.723, 3.813, 3.85, 3.86], "notes": ["At -2%, the two levels of the charge -1 are in reverse order, so these forms give it no stable range there, though another of its centres might."]}, "uniaxial_stress_along_[1 0 0]": {"strain_%": [-1.0, 0.0, 1.0], "stress_GPa": [-1.6, 0.0, 1.59], "volume_change_per_unit_strain": 0.39, "band_gap_eV": [4.221, 4.19, 4.157], "charge_0": {"change_in_formation_energy_meV": [-28, 0, 32], "mean_distance_from_C_to_its_1_nearest_O_Å": [1.42, 1.419, 1.419], "mean_distance_from_Mg_to_its_5_nearest_O_Å": [2.041, 2.045, 2.049]}, "charge_-1": {"change_in_formation_energy_meV": [139, 0, -136], "mean_distance_from_Mg_to_its_5_nearest_O_Å": [2.106, 2.106, 2.106], "mean_distance_from_C_to_its_1_nearest_O_Å": [1.641, 1.636, 1.631]}, "charge_-2": {"change_in_formation_energy_meV": [68, 0, -72], "mean_distance_from_C_to_its_3_nearest_Ga_Å": [1.922, 1.925, 1.929], "mean_distance_from_Mg_to_its_5_nearest_O_Å": [2.062, 2.065, 2.068]}, "(0/-1)_between_different_centres_above_the_valence_band_eV": [3.5, 3.333, 3.165], "(-1/-2)_between_different_centres_above_the_valence_band_eV": [3.743, 3.813, 3.877]}}, "run_times": ["HSE06 relaxation and search for lower states of the perfect supercell, in the DFT code (170 atoms): 29 s on one H200.", "HSE06 relaxation and search for lower states, in the DFT code, 3 runs (170 atoms): 40 to 51 s each on one H100.", "HSE06 relaxations and searches for lower states under strain of the perfect supercell, in the DFT code, 2 runs (170 atoms): 53 to 57 s each on one H200.", "HSE06 relaxations and searches for lower states under strain of the perfect supercell, in the DFT code (170 atoms): 91 s on one H100.", "HSE06 relaxations and searches for lower states under strain, in the DFT code, 3 runs (170 atoms): 213 to 262 s each on one H100.", "DD-r²SCAN relaxation and search for lower states of the perfect supercell, in the DFT code (170 atoms): 42 s on one H200.", "DD-r²SCAN relaxation and search for lower states, in the DFT code, 3 runs (170 atoms): 42 to 44 s each on one H100.", "r²SCAN relaxation and search for lower states of the perfect supercell, in the DFT code (170 atoms): 139 s on 8 vCPUs (AMD EPYC).", "r²SCAN relaxation and search for lower states, in the DFT code, 3 runs (170 atoms): 337 to 596 s each on 8 vCPUs (AMD EPYC, Intel Xeon)."]}